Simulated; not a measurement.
{"reaction": "WBr5 + BH3 → WHBr4 + BH2Br", "what": "Exchange of ligands in the gas: Br on W changes places with H on the B of BH3.", "about": "One reaction of two uncharged molecules in the gas. The first is a precursor for atomic layer or chemical vapour deposition, a fragment of one or the product of its earlier exchanges, and the other a co-reactant, etchant, by-product or radical that it may meet. Such reactions run where doses overlap, and are only analogues of those on a surface. The reaction was listed by rule, so the same pair may react faster in another way, and its molecules may never have been made. Each is taken as a monomer, though some, such as BH3 and many of Al's, dimerise. Formulas show which atoms are joined, and no multiple bonds.", "method": {"program": "PySCF 2.15.1, in Gaussian basis sets with density fitting. Elements beyond Kr have scalar-relativistic core potentials, and lighter ones no relativity.", "search": "The learned potential OrbMol-v2 searched each molecule's shapes, conformers and spins. It sought the path from random guesses with the bonds half made, and by drawing the free molecules together, and followed each saddle down on both sides. Isomers of one complex are taken to interconvert freely.", "structures": "The lowest few forms of each molecule and the lowest path's saddles were relaxed in ωB97X-D3(BJ), in def2-TZVP with def2-SVP on C and H. So were that path's intermediates, and the reactants' complex and the deepest one where the potential binds them by over 34 kJ/mol, in one whole spin. That functional also gave the harmonic vibrations (by finite differences), the dipoles, the Mayer bond orders and the Hirshfeld charges, whose free atoms are spherical, spin-restricted Hartree–Fock ones.", "energies": "Single points on those structures in def2-TZVPD, with no counterpoise correction. ωB97M-V is the main method, and each molecule has the spin that is lowest in it. Open shells are unrestricted, and so is a singlet saddle, pair's complex or molecule with a partly filled d shell, where ωB97X-D3(BJ) finds that lower. Those states were tested for stability only in that functional, from which the others start. The d⁰ molecules of Cr, Ru and Os were tested too, unless a doubt says otherwise, but are taken as open shells only where all four functionals prefer that by 8 kJ/mol or more, since exact exchange favours it. Other singlet molecules are restricted and untested. r²SCAN has no exact exchange, and usually puts barriers too low. Spin–orbit coupling is left out, but for the levels of free O, OH and halogen atoms, which are from separate first-order PBE0 runs in our DFT code.", "CCSD(T)": "On restricted Hartree–Fock orbitals with a frozen core, in def2-TZVPP, plus MP2's change on going to def2-QZVPP. It isn't extrapolated to a complete basis. Transition metals' outer s and p shells, and the d shells of Ga to Br and In to I, are correlated in these valence bases with no counterpoise correction, which overbinds their saddles and complexes (by up to 26 kJ/mol, or 39%, in a few tests in MP2).", "thermal_terms": "Ideal gases at 1 bar, of rigid rotors with unscaled harmonic vibrations, each in one conformer. The entropy of modes under about 100 cm⁻¹ is damped by Grimme's formula. All the methods share these terms.", "rates": "Transition-state theory from the free reactants over each saddle, with Eckart's tunnelling. That is in series with their meeting, as hard spheres 5 Å across, and with the products' parting, by detailed balance with such a meeting (or for a single product, with its falling apart at kT/h). They're forward rates, in the limit of high pressure, with any complex in a steady state. An error of 10 kJ/mol changes one eightfold at 300 °C. The shared entropies' error can be tenfold too, and isn't in the spread."}, "known_errors": ["Against measurements on small molecules, ωB97M-V missed three of our five marks. Its reaction enthalpies are off by 7 kJ/mol on average (8%) in 27 cases with no transition metal, which passed, and by 20 (24%) in 14 with one, which missed. Its 16 rates of abstraction are off threefold on average, which passed. Its 12 other rates are off twentyfold, and their changes between like cases by 106%, which missed. The worst are its only two of transition metals: Ti(NMe2)4 with NH3 is ten million times too slow, for no known reason, and Fe(CO)4 with H2, which changes spin, 20,000 times too fast. Its 20 activation energies are off by 7 kJ/mol (42%), which missed. In that order CCSD(T), which lacks that Ti case, is off by 6%, 16%, elevenfold, eightfold and 21%. Four more cases have no calculated rate. Nearly all the rates are of silanes and germanes, and none is of Mo, W, Ru, Rh or Ir, nor of an exchange between centres, a silylation, an addition to an oxo or a transfer of O.", "In 47 random cases with a rate, most of them small, a separate search from other random starts gave one over ten times higher in 1 (2%), by 300,000 times, and over ten times lower in 2.", "DFT refines only the potential's lowest saddle for a stage, unless that fails. "], "molecules": {"WBr5": {"spin": "doublet", "reacting_bonds": ["W–Br 2.39 Å, order 1.20"], "charges_e": ["W +0.39"], "dipole_D": 1.19, "symmetry_number": 2}, "BH3": {"spin": "singlet", "reacting_bonds": ["B–H 1.20 Å, order 0.98"], "charges_e": ["B +0.18"], "dipole_D": 0.0, "symmetry_number": 6}, "WHBr4": {"spin": "doublet", "reacting_bonds": ["W–H 1.67 Å, order 0.91"], "charges_e": ["W +0.38"], "dipole_D": 0.37, "symmetry_number": 2}, "BH2Br": {"spin": "singlet", "reacting_bonds": ["B–Br 1.89 Å, order 1.34"], "charges_e": ["B +0.15"], "dipole_D": 0.66, "symmetry_number": 2}}, "reaction_enthalpy_at_298_K_kJ_mol": {"ωB97M-V": -18.4, "PW6B95-D3(BJ)": -8.2, "PBE0-D3(BJ)": -15.0, "r²SCAN-D4": -12.1, "CCSD(T)": -10.2, "range": "10.2 kJ/mol, 80% of their mean size", "signs": "agree"}, "of_which_zero_point_kJ_mol": 4.3, "reaction_entropy_at_298_K_J_mol_K": 24.9, "ωB97M-V_reaction_free_energy_at_1_bar_kJ_mol": {"100 °C": -27.6, "200 °C": -29.8, "300 °C": -31.9, "400 °C": -33.9}, "paths": [{"whole_spin": "doublet", "tries": 192, "path": "The lowest that one search found. A lower one may exist.", "another_search": "Those tries were in two searches, and the other's path is 2.6 powers of ten slower at 300 °C in ωB97M-V.", "stages": [{"no_barrier": "On the potential the free reactants can fall together into an intermediate with both the old and the new bonds with no barrier. ωB97X-D3(BJ) single points at 16 places on that approach, from +4 to -96 kJ/mol over those molecules in their lowest spins, show none over 4 kJ/mol, though one between two of them wouldn't show, and that functional and basis tend to bind more than ωB97M-V does."}, {"no_barrier": "On the potential the free products can fall together into an intermediate with both the old and the new bonds with no barrier. ωB97X-D3(BJ) single points at 21 places on that approach, from +1 to -107 kJ/mol over those molecules in their lowest spins, show none over 4 kJ/mol, though one between two of them wouldn't show, and that functional and basis tend to bind more than ωB97M-V does."}], "lowest_complexes_found": [{"what": "an intermediate with both the old and the new bonds", "enthalpy_over_the_free_reactants_at_298_K_kJ_mol": {"ωB97M-V": -81.0, "PW6B95-D3(BJ)": -90.1, "PBE0-D3(BJ)": -95.0, "r²SCAN-D4": -85.3, "range": "14.0 kJ/mol, 16% of their mean size", "signs": "agree"}, "entropy_at_298_K_J_mol_K": -156.1, "parting": ["W–Br 2.56 Å, order 0.61", "B–H 1.30 Å, order 0.51"], "forming": ["W–H 1.88 Å, order 0.39", "B–Br 2.07 Å, order 0.81"], "other_bonds_between_the_two": ["W–B 2.68 Å, order 0.21"], "charge_on_the_first_reactants_atoms_e": 0.17, "spin_on_them": 1.0}, {"what": "the reactants' complex", "enthalpy_over_the_free_reactants_at_298_K_kJ_mol": {"ωB97M-V": -27.6, "PW6B95-D3(BJ)": -35.4, "PBE0-D3(BJ)": -39.7, "r²SCAN-D4": -38.1, "range": "12.1 kJ/mol, 34% of their mean size", "signs": "agree"}, "entropy_at_298_K_J_mol_K": -125.5, "parting": ["W–Br 2.49 Å, order 0.88", "B–H 1.20 Å, order 0.95"], "forming": ["W–H 3.41 Å, order 0.00", "B–Br 2.32 Å, order 0.47"], "charge_on_the_first_reactants_atoms_e": 0.31, "spin_on_them": 0.99}]}], "rates": {"caution": "Some of these results are doubtful; see the notes after them.", "no_saddle": "The methods enter only by the reaction's free energy, so their agreement says nothing of the rate's error.", "°C": [100, 200, 300, 400], "log10_rate_constant_cm3_per_molecule_and_s": {"hard spheres": [-9.2, -9.2, -9.1, -9.1]}, "ωB97M-V_log10_chance_per_collision": [0.0, 0.0, 0.0, 0.0], "ωB97M-V_limited_at_300_°C_by": "the reactants' meeting, so this is only a ceiling, and the need to line up can make the real rate far lower", "notes_on_the_results": {"caution": ["The other search's path has a saddle, whose enthalpy in ωB97M-V is -23 kJ/mol over the free reactants, and gives a log10 rate constant of -11.7 at 300 °C. The path here may go through as narrow a pass, whose entropy its ceiling leaves out, so the real rate may be as low as that."]}}, "doubts": ["An open 5d shell has strong spin–orbit coupling, which is left out, and can move these energies by tens of kJ/mol.", "Some of these results are doubtful; see the notes after them."], "notes_on_the_results": {"doubts": ["The other search's path has a saddle, whose enthalpy in ωB97M-V is -23 kJ/mol over the free reactants, and gives a log10 rate constant of -11.7 at 300 °C. The path here may go through as narrow a pass, whose entropy its ceiling leaves out, so the real rate may be as low as that."]}, "run_times": ["search over shapes, conformers and spins, with the learned potential OrbMol-v2, 4 runs (4 to 6 atoms): 12 to 16 s each on 4 vCPUs (AMD EPYC, Intel Xeon).", "ωB97X-D3(BJ) relaxations and vibrations, and single points in four functionals, in PySCF, 2 runs (6 atoms): 2,672 to 6,955 s each on 16 vCPUs (AMD EPYC, Intel Xeon).", "ωB97X-D3(BJ) relaxations and vibrations, and single points in four functionals, in PySCF, 2 runs (4 atoms): 14 to 43 s each on 4 vCPUs (AMD EPYC).", "search for a reaction's path, with the learned potential OrbMol-v2, 2 runs (10 atoms): 215 to 297 s each on 16 vCPUs (AMD EPYC, Intel Xeon).", "ωB97X-D3(BJ) single points along a path, in PySCF, 3 runs (10 atoms): 1,806 to 3,838 s each on 16 vCPUs (AMD EPYC).", "ωB97X-D3(BJ) saddle search and vibrations, and single points in four functionals, in PySCF (10 atoms): 9,375 s on 16 vCPUs (AMD EPYC).", "ωB97X-D3(BJ) relaxation of a complex, its vibrations, and single points in four functionals, in PySCF, 4 runs (10 atoms): 2,987 to 3,470 s each on 16 vCPUs (AMD EPYC, Intel Xeon).", "CCSD(T) in a triple-zeta basis, and MP2 in that and a quadruple-zeta one, in PySCF, 2 runs (6 atoms): 5,415 to 10,660 s each on 32 vCPUs (AMD EPYC, Intel Xeon).", "CCSD(T) in a triple-zeta basis, and MP2 in that and a quadruple-zeta one, in PySCF, 2 runs (4 atoms): 5 to 48 s each on 4 vCPUs (AMD EPYC)."]}